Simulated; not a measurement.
{"material": "amorphous Si₈₂Al₁₁Ti₇ oxide", "family": "silicate, aluminate and oxynitride glasses", "design": {"Al": 11, "Mg": 0, "Sr": 0, "La": 0, "Y": 0, "Sc": 0, "Ta": 0, "Ti": 7, "nitrogen": 0}, "nominal_atomic_percent": {"Si": 27.84, "Al": 3.73, "Ti": 2.38, "O": 66.04}, "method": "One small cell of this glass, which a learned potential quenched from the melt. r²SCAN in the DFT code relaxed the atoms without spin, in a cell whose volume the potential had set, and HSE06 was run on the result. A gap lies between a cell's highest filled and lowest empty levels at Γ, so tail and defect states count. The formation energy is from the elements' crystals and O₂ and N₂ molecules, with no correction. The quench is many orders of magnitude faster than any real melt's, and the glass has no hydrogen or pores, so a deposited film may be denser or lighter. This composition may crystallise or unmix when it is really melted.", "check_against_measurements": "None of these values has been checked against measurements.", "atoms_in_the_cell": {"Al": 4, "O": 54, "Si": 22, "Ti": 2}, "shows_crystalline_order": false, "formation_energy_ev_per_atom": -2.938, "r2scan_gap_ev": 2.924, "hse06_gap_ev": 4.306, "relaxation": {"converged": true, "steps": 8, "energy_change_ev": -0.131, "largest_force_left_ev_per_angstrom": 0.046}, "structure_from_the_learned_potential": {"cubic_cell_side_angstrom": 10.728, "positions_angstrom": {"Al": [[9.402, 7.603, 3.794], [9.306, 0.964, 6.751], [7.947, 5.457, 9.328], [9.74, 3.491, 5.562]], "O": [[9.562, 9.819, 6.397], [6.802, 8.813, 6.356], [5.955, 1.843, 1.855], [1.508, 10.158, 1.947], [4.575, 2.689, 10.61], [6.262, 5.661, 9.623], [4.861, 7.641, 10.602], [5.864, 1.868, 7.07], [2.998, 7.457, 4.107], [9.689, 0.031, 1.447], [0.122, 0.913, 3.628], [1.169, 5.67, 3.377], [0.476, 8.116, 4.138], [9.355, 7.24, 5.614], [10.178, 4.822, 6.509], [5.303, 0.116, 10.593], [9.49, 8.079, 1.939], [0.225, 8.984, 10.712], [0.997, 1.858, 1.373], [7.098, 6.919, 2.005], [2.223, 0.566, 5.067], [5.01, 5.529, 1.33], [7.714, 0.411, 5.797], [6.311, 2.161, 4.388], [8.342, 8.996, 4.141], [4.219, 3.299, 3.257], [8.273, 2.698, 6.111], [8.247, 3.817, 8.932], [8.986, 1.264, 8.39], [10.684, 1.884, 5.963], [0.132, 4.327, 1.442], [7.264, 1.869, 10.33], [4.888, 8.99, 8.188], [3.704, 5.189, 9.926], [9.348, 5.991, 3.105], [9.973, 2.581, 10.392], [8.187, 8.719, 0.132], [4.659, 7.195, 6.18], [3.694, 3.146, 8.287], [1.81, 7.659, 1.743], [8.724, 6.062, 0.07], [3.893, 2.686, 5.762], [4.322, 9.724, 5.733], [0.33, 7.197, 7.35], [10.047, 3.655, 3.895], [6.66, 4.274, 2.847], [2.782, 9.303, 10.468], [3.423, 5.091, 5.065], [1.795, 3.01, 4.341], [8.545, 6.375, 7.988], [3.408, 0.718, 7.424], [1.887, 3.384, 10.279], [1.787, 9.373, 6.649], [5.4, 6.357, 3.837]], "Si": [[4.988, 6.016, 10.495], [1.643, 8.992, 0.82], [1.059, 1.616, 4.729], [9.715, 6.285, 6.932], [4.232, 2.111, 7.202], [3.446, 3.587, 9.831], [8.297, 7.257, 1.0], [1.621, 7.219, 3.3], [4.129, 6.52, 4.807], [6.07, 5.763, 2.504], [5.789, 2.902, 3.041], [0.378, 0.58, 2.084], [5.789, 1.64, 0.248], [9.575, 9.297, 0.781], [8.605, 2.382, 9.506], [3.304, 3.562, 4.572], [5.199, 8.66, 6.632], [6.914, 1.876, 5.829], [2.947, 10.435, 6.224], [8.048, 9.49, 5.613], [10.495, 4.877, 2.945], [0.545, 3.11, 0.459]], "Ti": [[4.537, 9.287, 9.951], [0.281, 8.504, 6.133]]}}, "structure_relaxed_by_dft": {"cubic_cell_side_angstrom": 10.728, "positions_angstrom": {"Al": [[9.379, 7.631, 3.793], [9.288, 0.989, 6.747], [7.94, 5.454, 9.317], [9.715, 3.505, 5.519]], "O": [[9.577, 9.853, 6.409], [6.808, 8.779, 6.327], [5.971, 1.808, 1.856], [1.524, 10.198, 1.891], [4.575, 2.694, 10.63], [6.262, 5.646, 9.678], [4.898, 7.653, 10.593], [5.863, 1.86, 7.075], [3.024, 7.427, 4.113], [9.698, 0.01, 1.444], [0.15, 0.85, 3.653], [1.186, 5.655, 3.351], [0.491, 8.069, 4.176], [9.247, 7.386, 5.637], [10.046, 4.914, 6.392], [5.31, 0.115, 10.57], [9.5, 8.034, 1.944], [0.229, 8.957, 10.725], [0.928, 1.922, 1.434], [7.106, 6.903, 2.003], [2.227, 0.559, 5.116], [4.972, 5.567, 1.357], [7.704, 0.386, 5.805], [6.313, 2.178, 4.401], [8.367, 9.083, 4.093], [4.246, 3.296, 3.267], [8.283, 2.66, 6.11], [8.262, 3.829, 8.852], [8.985, 1.259, 8.398], [10.687, 1.919, 5.959], [0.087, 4.388, 1.409], [7.252, 1.915, 10.315], [4.885, 8.971, 8.173], [3.697, 5.188, 9.943], [9.357, 5.972, 3.216], [9.955, 2.617, 10.378], [8.213, 8.692, 0.127], [4.673, 7.177, 6.185], [3.699, 3.145, 8.307], [1.828, 7.685, 1.765], [8.735, 6.038, 0.059], [3.9, 2.655, 5.772], [4.338, 9.72, 5.739], [0.267, 7.21, 7.301], [10.078, 3.609, 3.85], [6.667, 4.254, 2.796], [2.801, 9.292, 10.455], [3.429, 5.068, 5.08], [1.828, 2.978, 4.332], [8.489, 6.446, 7.998], [3.427, 0.71, 7.455], [1.879, 3.378, 10.3], [1.823, 9.35, 6.678], [5.435, 6.315, 3.87]], "Si": [[4.979, 6.011, 10.515], [1.654, 8.994, 0.809], [1.064, 1.607, 4.742], [9.595, 6.354, 6.889], [4.237, 2.109, 7.223], [3.44, 3.587, 9.854], [8.307, 7.229, 0.982], [1.644, 7.199, 3.307], [4.147, 6.491, 4.817], [6.076, 5.75, 2.504], [5.806, 2.886, 3.029], [0.373, 0.587, 2.08], [5.792, 1.633, 0.239], [9.581, 9.268, 0.797], [8.594, 2.411, 9.479], [3.33, 3.539, 4.578], [5.215, 8.644, 6.626], [6.906, 1.847, 5.831], [2.972, 10.428, 6.258], [8.082, 9.468, 5.606], [10.501, 4.876, 2.938], [0.514, 3.143, 0.461]], "Ti": [[4.549, 9.273, 9.943], [0.301, 8.524, 6.137]]}}, "run_times": ["a learned potential's quench at 7 K/ps in LAMMPS, 4 melts to a run, 4 runs (398 to 400 atoms): 2,998 to 4,522 s each on 4 vCPUs (AMD EPYC, Intel Xeon).", "a learned potential's quench of 6 small cells in LAMMPS (80 atoms): 179 s on 4 vCPUs (AMD EPYC).", "r²SCAN relaxation, 6 runs (80 to 82 atoms): 19 to 108 s each on 16 vCPUs (AMD EPYC, Intel Xeon).", "r²SCAN single point, 6 runs (80 to 82 atoms): 6 to 14 s each on 16 vCPUs (AMD EPYC, Intel Xeon).", "HSE06 single point, 6 runs (80 to 82 atoms): 23 to 38 s each on 16 vCPUs (Intel Xeon)."]}